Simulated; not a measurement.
{"series": "Ordered monolayers: R = 12,12,12-trifluorododecyl; bare Ru(0001); 4.54 molecules per nm²", "what_changes": "the head", "about": "These values are gathered from the members' own records, and the series may have further members that aren't given here. A pair of members is compared in the methods that have both. The methods disagree on it if two put it in opposite orders, each by more than any stated margin, and it's otherwise too close to tell if one is within that margin. Signs are counted likewise. A percentage is null where the mean size is within the margin. Agreement between methods doesn't show that they're right.", "quantities": [{"quantity": "the energy of the equation, per molecule, in eV", "methods_and_checks": ["Plane-wave PAW DFT in VASP 6.6.1, at 0 K with no vibrations. rev-vdW-DF2 relaxed the structures, and r²SCAN+rVV10, optB88-vdW and BEEF-vdW are single points on those. These calculations missed our marks against measured monolayers, as their changes of work function are off by 69 to 87%, mostly too negative, and their energies are unchecked. A second, harder search of 55 random layers found a packing over 0.1 eV lower for 3 of them, by up to 0.3 eV (16%). It moved their changes of work function, which depend strongly on the packing, by about 0.14 eV (12%) on average, and by up to 1.6 eV."], "members": [{"member": "R–COOH → RCOO* + ½ H₂", "rev-vdW-DF2": -2.34, "r²SCAN+rVV10": -2.56, "optB88-vdW": -2.87, "BEEF-vdW": -1.82}, {"member": "R–PO(OH)₂ → RPO₃H* + ½ H₂", "rev-vdW-DF2": -3.03, "r²SCAN+rVV10": -3.39, "optB88-vdW": -3.53, "BEEF-vdW": -2.23}, {"member": "R–SH → RS* + ½ H₂", "rev-vdW-DF2": -3.11, "r²SCAN+rVV10": -3.31, "optB88-vdW": -3.47, "BEEF-vdW": -2.46}], "agreement": {"margin": 0.1, "all methods": {"on_each_member's_sign": {"agree": 3, "disagree": 0}, "on_each_pair's_order": {"agree": 2, "disagree": 0, "too_close_to_tell": 1}}, "r²SCAN+rVV10 against rev-vdW-DF2": {"on_each_member's_sign": {"agree": 3, "disagree": 0}, "on_each_pair's_order": {"agree": 2, "disagree": 0, "too_close_to_tell": 1}, "mean_difference": -0.26, "mean_absolute_difference_as_percent_of_the_mean_size": 9.2, "mean_absolute_difference_in_changes_between_members_as_percent_of_their_mean_size": 20.8}, "optB88-vdW against rev-vdW-DF2": {"on_each_member's_sign": {"agree": 3, "disagree": 0}, "on_each_pair's_order": {"agree": 2, "disagree": 0, "too_close_to_tell": 1}, "mean_difference": -0.463, "mean_absolute_difference_as_percent_of_the_mean_size": 16.4, "mean_absolute_difference_in_changes_between_members_as_percent_of_their_mean_size": 22.1}, "BEEF-vdW against rev-vdW-DF2": {"on_each_member's_sign": {"agree": 3, "disagree": 0}, "on_each_pair's_order": {"agree": 2, "disagree": 0, "too_close_to_tell": 1}, "mean_difference": 0.657, "mean_absolute_difference_as_percent_of_the_mean_size": 23.2, "mean_absolute_difference_in_changes_between_members_as_percent_of_their_mean_size": 36.4}}}, {"quantity": "the change of work function, in eV", "methods_and_checks": ["Plane-wave PAW DFT in VASP 6.6.1, at 0 K with no vibrations. rev-vdW-DF2 relaxed the structures, and r²SCAN+rVV10, optB88-vdW and BEEF-vdW are single points on those. These calculations missed our marks against measured monolayers, as their changes of work function are off by 69 to 87%, mostly too negative, and their energies are unchecked. A second, harder search of 55 random layers found a packing over 0.1 eV lower for 3 of them, by up to 0.3 eV (16%). It moved their changes of work function, which depend strongly on the packing, by about 0.14 eV (12%) on average, and by up to 1.6 eV."], "members": [{"member": "R–COOH → RCOO* + ½ H₂", "rev-vdW-DF2": 0.36, "r²SCAN+rVV10": 0.38, "optB88-vdW": 0.41, "BEEF-vdW": 0.57}, {"member": "R–PO(OH)₂ → RPO₃H* + ½ H₂", "rev-vdW-DF2": -1.21, "r²SCAN+rVV10": -1.15, "optB88-vdW": -1.15, "BEEF-vdW": -0.96}, {"member": "R–SH → RS* + ½ H₂", "rev-vdW-DF2": 0.2, "r²SCAN+rVV10": 0.23, "optB88-vdW": 0.26, "BEEF-vdW": 0.41}], "agreement": {"margin": 0.3, "all methods": {"on_each_member's_sign": {"agree": 2, "disagree": 0, "too_close_to_tell": 1}, "on_each_pair's_order": {"agree": 2, "disagree": 0, "too_close_to_tell": 1}}, "r²SCAN+rVV10 against rev-vdW-DF2": {"on_each_member's_sign": {"agree": 2, "disagree": 0, "too_close_to_tell": 1}, "on_each_pair's_order": {"agree": 2, "disagree": 0, "too_close_to_tell": 1}, "mean_difference": 0.0367, "mean_absolute_difference_as_percent_of_the_mean_size": 6.2, "mean_absolute_difference_in_changes_between_members_as_percent_of_their_mean_size": 2.5}, "optB88-vdW against rev-vdW-DF2": {"on_each_member's_sign": {"agree": 2, "disagree": 0, "too_close_to_tell": 1}, "on_each_pair's_order": {"agree": 2, "disagree": 0, "too_close_to_tell": 1}, "mean_difference": 0.0567, "mean_absolute_difference_as_percent_of_the_mean_size": 9.6, "mean_absolute_difference_in_changes_between_members_as_percent_of_their_mean_size": 0.6}, "BEEF-vdW against rev-vdW-DF2": {"on_each_member's_sign": {"agree": 2, "disagree": 0, "too_close_to_tell": 1}, "on_each_pair's_order": {"agree": 2, "disagree": 0, "too_close_to_tell": 1}, "mean_difference": 0.223, "mean_absolute_difference_as_percent_of_the_mean_size": 37.9, "mean_absolute_difference_in_changes_between_members_as_percent_of_their_mean_size": 2.5}}}]}